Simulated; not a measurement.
{"material": "Fd-3m Ge(110) on R-3c IrF₃(10-14)", "family": "junctions of semiconductors and insulators", "design": {"substrate": "IrF3", "film": "Ge", "fit": 1}, "method": "One abrupt interface between two stoichiometric slabs in vacuum, at 0 K, with the film strained to the substrate. Indices are on the axes of each space group's standard setting. Each crystal was relaxed beforehand in r²SCAN+rVV10 in VASP. The learned potential PET-MAD ranked its faces and endings, and with D3 chose the arrangement, and but for magnetic metals and some other magnets set the film's thinning and inner displacements and each slab's far face, which DFT holds as they are. r²SCAN+rVV10 in our DFT code (PAW, 480 eV, dipole correction) relaxed up to 6 Å on each side of the interface, and the same atoms of each slab alone, for up to three pairs of endings. The values are those of the pair with the highest work of separation less the cost of its two cuts, which is the potential's less what the bare slabs gain in DFT. Band edges are those of the unstrained bulk crystals in HSE06, plus any spin–orbit shift from r²SCAN in VASP, lined up by the atoms' potentials in each slab's middle, and followed to the interface along any field there.", "check_against_measurements": {"summary": "The valence offsets were compared with published measurements on 103 pairs, whatever face was measured, and the conduction offsets on 40, many of them derived from measured gaps. They were 0.91 and 0.93 eV off (root mean square). Half of the valence offsets were within 0.38 eV, but 19 missed by over 1 eV, and the worst by 3.9 eV. Sorted afterwards, those with a face that is said to be made neutral by a partly filled plane, or with a warning of a field, did no better than predicting no change, and those with a gap of over 6 eV were about 1.2 eV off. The work and the dipole are unchecked. About a fifth of the library was added after this comparison: most of its magnets, ordered alloys and semimetals, every crystal of over 24 atoms, and those with Pr, Nd or a noble gas.", "properties": {"valence offset": {"bar": "missed, with a mean error in a change of 0.92 eV, against a bar of 0.35 and 1.76 for predicting no change", "least_change_taken_as_resolved": "0.95 eV"}, "conduction offset": {"bar": "missed, with a mean error in a change of 0.70 eV, against a bar of 0.35 and 1.42 for predicting no change", "least_change_taken_as_resolved": "0.95 eV"}}}, "known_limit": "Our DFT code often warns that a k-mesh, which is shifted off Γ, lacks the crystal's symmetry. For 107 bulk crystals with that warning, the HSE06 gaps were within 0.1 eV of VASP's. Its effect on the slabs is untested.", "warnings": ["Nothing tests how far the two crystals would react in time, or whether this interface could be grown. Other faces, endings or oxygen contents can give very different values."], "caution": "Some of these results are doubtful; see the notes after them.", "substrate": {"formula": "IrF3", "space_group": "R-3c", "lattice_lengths_A": [4.888, 4.888, 13.604], "face": "(10-14)", "cells_in_the_ending": 1, "outer_planes_before_relaxing": "F, F at 0.9 Å, Ir₂F₂ at 1.8 Å, F₂ at 2.7 Å (the cut goes through a plane of F₂, and leaves it partly filled, with F)", "on_the_relaxed_bare_face": "each element's outermost atom lies at a depth of 0.0 Å for F and 1.6 Å for Ir", "hse06_gap_eV": 3.23, "r2scan_rvv10_gap_without_spin_orbit_coupling_eV": 1.74, "spin_orbit_coupling_included": true, "bare_ionisation_energy_eV": 8.22, "bare_electron_affinity_eV": 4.99}, "film": {"formula": "Ge", "space_group": "Fd-3m", "lattice_lengths_A": [5.658, 5.658, 5.658], "face": "(110)", "cells_in_the_ending": 1, "outer_planes_before_relaxing": "Ge₂, Ge₂ at 2.0 Å", "note": "The lattice lengths are the unstrained crystal's, and the bare levels the strained film's.", "hse06_gap_eV": 0.67, "r2scan_rvv10_gap_without_spin_orbit_coupling_eV": 0.44, "spin_orbit_coupling_included": true, "bare_ionisation_energy_eV": 4.62, "bare_electron_affinity_eV": 3.95}, "fit": "3 cells of Ge(110) on 2 of IrF₃(10-14), with [1-1-2] along [20-2-1], in 70.8 Å² and 184 atoms; the film is strained by +4.5% and −0.2% in the plane and −1.0% along its normal", "values": {"valence_offset_eV": 0.78, "conduction_offset_eV": -1.78, "work_of_separation_J_per_m2": 2.87, "shortest_distance_across_A": 1.91, "interface_dipole_eV": -2.82, "alignment": "straddling (type I), with the lower conduction edge in Ge and the higher valence edge in Ge"}, "standard_errors": {"work_of_separation_J_per_m2": 0.2, "valence_offset_eV": 0.14, "conduction_offset_eV": 0.14, "interface_dipole_eV": 0.26, "shortest_distance_across_A": 0.01}, "definitions": {"valence_offset_eV": "The film's valence edge less the substrate's.", "conduction_offset_eV": "The film's conduction edge less the substrate's.", "work_of_separation_J_per_m2": "The energy to part the interface into two relaxed slabs, with the film still strained.", "shortest_distance_across_A": "The shortest distance between an atom of the substrate and one of the film.", "interface_dipole_eV": "How far joining raises the film's levels against the substrate's, from where a common vacuum level puts them.", "standard_errors": "Rough allowances for tied endings, a field in a slab, charge in r²SCAN's bands or a semimetal's gap on the k-mesh. They aren't statistical, and leave out the method's own error."}, "search": ["the learned potential PET-MAD, with D3's dispersion, relaxed 32 placings of 3 pairs of endings, and has a work of separation of 2.68 J/m² for this one", "IrF₃ ends, before relaxing and in one cell of its face, in F, F at 0.9 Å, Ir₂F₂ at 1.8 Å, F₂ at 2.7 Å (the cut goes through a plane of F₂, and leaves it partly filled, with F)", "Ge ends, before relaxing and in one cell of its face, in Ge₂, Ge₂ at 2.0 Å", "the far face of Ge, away from the interface, is capped with hydrogen, which the count of atoms includes"], "other_endings": ["in the same DFT with IrF₃ ending in F₂, Ir₂F₂ at 1.8 Å, F₂ at 2.7 Å, which ranks 0.18 J/m² behind: valence offset +0.72 eV, conduction offset −1.84 eV, dipole −2.87 eV and work of separation 2.67 J/m², with a bare ionisation energy of 8.20 eV for IrF₃ and Ge–F nearest across (its joined cell's furthest atom, of F, moved 2.38 Å; less sure, for states deep in a bare slab's gap, a rearranged joined cell and a rearranged bare slab)", "in the same DFT with IrF₃ ending in F₂, Ir₂F₂ at 0.9 Å, F₂ at 1.7 Å, F₂ at 2.7 Å, which ranks 0.22 J/m² behind: valence offset +1.05 eV, conduction offset −1.51 eV, dipole −2.31 eV and work of separation 2.47 J/m², with a bare ionisation energy of 7.97 eV for IrF₃ and Ge–F nearest across (its joined cell's furthest atom, of F, moved 0.63 Å; less sure, for a field in a slab, next to no gap in the joined cell and states deep in a bare slab's gap)", "another pair of endings ties with the first, in this ranking or in the potential's alone, so its values could have come first"], "bonding": "shortest distance across 1.91 Å (Ge–F, the film's atom first); contacts within 1.17 times their covalent radii and 0.7 Å of both atoms' shortest: Ge–F 5.7 per nm² at 1.91–2.02 Å, Ge–Ir 5.7 per nm² at 2.31–2.46 Å", "structure": {"cell_A": [[0.0, 7.24, 0.0], [-9.776, 0.0, 0.0], [0.0, 0.0, 56.0]], "symbols": "F F Ir Ir F F F F F F Ir Ir F F F F F F Ir Ir F F F F F F Ir Ir F F F F F F Ir Ir F F F F F F Ir Ir F F F F F F Ir Ir F F F F F F Ir Ir F F F F F F Ir Ir F F F F F F Ir Ir F F F F F F Ir Ir F F F F F F Ir Ir F F F F F F Ir Ir F F F F F F Ir Ir F F F F Ge Ge Ge Ge Ge Ge Ge Ge Ge Ge Ge Ge Ge Ge Ge Ge Ge Ge Ge Ge Ge Ge H H Ge Ge Ge Ge Ge Ge Ge Ge Ge Ge Ge Ge Ge Ge Ge Ge Ge Ge Ge Ge Ge Ge H H Ge Ge Ge Ge Ge Ge Ge Ge Ge Ge Ge Ge Ge Ge Ge Ge Ge Ge Ge Ge Ge Ge H H", "substrate_atoms": 112, "positions_from_the_learned_potential_A": [[-4.06, 5.05, 7.44], [-1.43, 6.46, 8.14], [-0.01, 5.59, 9.05], [-0.04, 1.95, 9.09], [-4.03, 0.14, 9.04], [-0.91, 3.79, 9.0], [-1.77, 1.36, 9.87], [-3.27, 4.79, 9.99], [-0.87, 6.08, 10.84], [-4.09, 2.41, 10.85], [-2.46, 1.65, 11.74], [-2.46, 5.27, 11.76], [-1.58, 3.46, 11.75], [-3.33, 7.08, 11.75], [-4.09, 4.49, 12.63], [-0.8, 0.9, 12.62], [-3.23, 2.02, 13.57], [-1.65, 5.64, 13.57], [-0.0, 4.9, 14.42], [-0.0, 1.28, 14.42], [-4.02, 6.71, 14.42], [-0.87, 3.09, 14.42], [-1.65, 0.54, 15.28], [-3.23, 4.16, 15.28], [-0.79, 5.32, 16.22], [-4.1, 1.7, 16.22], [-2.44, 0.96, 17.08], [-2.44, 4.58, 17.08], [-1.58, 2.77, 17.08], [-3.31, 6.39, 17.08], [-4.1, 3.84, 17.93], [-0.79, 0.22, 17.93], [-3.23, 1.38, 18.87], [-1.65, 5.0, 18.87], [-0.0, 4.26, 19.73], [-0.0, 0.64, 19.73], [-4.02, 6.07, 19.73], [-0.87, 2.45, 19.73], [-1.65, 7.14, 20.58], [-3.23, 3.52, 20.58], [-0.81, 4.68, 21.52], [-4.07, 1.04, 21.5], [-2.42, 0.32, 22.42], [-2.47, 3.93, 22.37], [-1.58, 2.14, 22.41], [-3.3, 5.75, 22.41], [-4.07, 3.14, 23.32], [-0.88, 6.95, 23.52], [-3.26, 0.76, 24.15], [-1.66, 4.38, 24.11], [-4.92, 3.58, 25.09], [-4.91, 7.19, 25.41], [-3.98, 5.38, 25.18], [-0.85, 1.84, 25.13], [-3.49, 2.76, 26.27], [-1.3, 4.21, 26.52], [-8.95, 5.05, 7.44], [-6.32, 6.46, 8.14], [-4.9, 5.59, 9.05], [-4.93, 1.95, 9.09], [-8.92, 0.14, 9.04], [-5.8, 3.79, 9.0], [-6.65, 1.36, 9.87], [-8.16, 4.79, 9.99], [-5.76, 6.08, 10.84], [-8.97, 2.41, 10.85], [-7.35, 1.65, 11.74], [-7.34, 5.27, 11.76], [-6.47, 3.46, 11.75], [-8.22, 7.08, 11.75], [-8.98, 4.49, 12.63], [-5.69, 0.9, 12.62], [-8.12, 2.02, 13.57], [-6.54, 5.64, 13.57], [-4.89, 4.9, 14.42], [-4.89, 1.28, 14.42], [-8.91, 6.71, 14.42], [-5.75, 3.09, 14.42], [-6.54, 0.54, 15.28], [-8.12, 4.16, 15.28], [-5.68, 5.32, 16.22], [-8.99, 1.7, 16.22], [-7.33, 0.96, 17.08], [-7.33, 4.58, 17.08], [-6.47, 2.77, 17.08], [-8.2, 6.39, 17.08], [-8.99, 3.84, 17.93], [-5.68, 0.22, 17.93], [-8.12, 1.38, 18.87], [-6.54, 5.0, 18.87], [-4.89, 4.26, 19.73], [-4.89, 0.64, 19.73], [-8.91, 6.07, 19.73], [-5.75, 2.45, 19.73], [-6.54, 7.14, 20.58], [-8.12, 3.52, 20.58], [-5.69, 4.68, 21.52], [-8.96, 1.01, 21.53], [-7.32, 0.26, 22.43], [-7.32, 3.9, 22.39], [-6.45, 2.08, 22.45], [-8.19, 5.7, 22.38], [-8.87, 3.08, 23.36], [-5.72, 6.81, 23.41], [-8.09, 0.56, 24.23], [-6.5, 4.38, 24.16], [-0.06, 3.66, 25.01], [-9.74, 0.02, 25.6], [-8.98, 5.44, 25.0], [-5.84, 1.78, 25.23], [-8.25, 3.04, 26.16], [-5.86, 4.15, 26.77], [-1.1, 3.51, 47.27], [-1.92, 1.19, 47.27], [-1.11, 7.16, 45.34], [-8.43, 7.19, 45.34], [-1.11, 3.54, 43.36], [-1.91, 1.15, 43.36], [-1.11, 7.16, 41.38], [-1.91, 4.77, 41.38], [-1.11, 3.54, 39.4], [-1.91, 1.15, 39.4], [-1.11, 7.16, 37.42], [-8.42, 7.19, 37.42], [-1.11, 3.54, 35.44], [-1.91, 1.15, 35.44], [-1.11, 7.16, 33.46], [-1.91, 4.77, 33.46], [-1.12, 3.5, 31.52], [-1.97, 1.15, 31.53], [-1.11, 7.05, 29.67], [-8.47, 0.04, 29.65], [-1.06, 3.14, 28.07], [-1.4, 0.64, 27.42], [-1.62, 4.18, 48.56], [-1.39, 0.51, 48.55], [-7.61, 5.92, 47.27], [-8.44, 3.6, 47.27], [-7.63, 2.33, 45.34], [-5.17, 2.36, 45.34], [-7.63, 5.95, 43.36], [-8.43, 3.57, 43.36], [-7.63, 2.33, 41.38], [-8.42, 7.19, 41.38], [-7.63, 5.95, 39.4], [-8.42, 3.57, 39.4], [-7.63, 2.33, 37.42], [-5.17, 2.36, 37.42], [-7.63, 5.95, 35.44], [-8.42, 3.57, 35.44], [-7.63, 2.33, 33.46], [-8.42, 7.19, 33.46], [-7.58, 5.95, 31.5], [-8.39, 3.58, 31.47], [-7.46, 2.34, 29.53], [-5.0, 2.33, 29.26], [-8.37, 6.39, 27.41], [-8.5, 3.84, 27.9], [-8.14, 6.6, 48.56], [-7.91, 2.92, 48.55], [-4.36, 1.1, 47.27], [-5.18, 6.01, 47.27], [-4.37, 4.74, 45.34], [-1.91, 4.78, 45.34], [-4.37, 1.13, 43.36], [-5.17, 5.98, 43.36], [-4.37, 4.74, 41.38], [-5.17, 2.36, 41.38], [-4.37, 1.12, 39.4], [-5.17, 5.98, 39.4], [-4.37, 4.74, 37.42], [-1.91, 4.77, 37.42], [-4.37, 1.12, 35.44], [-5.17, 5.98, 35.44], [-4.37, 4.74, 33.46], [-5.17, 2.36, 33.46], [-4.41, 1.16, 31.41], [-5.14, 5.97, 31.43], [-4.52, 4.87, 29.29], [-2.06, 4.74, 29.62], [-3.84, 1.06, 27.2], [-5.89, 6.12, 27.23], [-4.88, 1.77, 48.56], [-4.65, 5.34, 48.55]], "relaxed_positions_A": [[-4.06, 5.05, 7.44], [-1.43, 6.46, 8.14], [-0.01, 5.59, 9.05], [-0.04, 1.95, 9.09], [-4.03, 0.14, 9.04], [-0.91, 3.79, 9.0], [-1.77, 1.36, 9.87], [-3.27, 4.79, 9.99], [-0.87, 6.08, 10.84], [-4.09, 2.41, 10.85], [-2.46, 1.65, 11.74], [-2.46, 5.27, 11.76], [-1.58, 3.46, 11.75], [-3.33, 7.08, 11.75], [-4.09, 4.49, 12.63], [-0.8, 0.9, 12.62], [-3.23, 2.02, 13.57], [-1.65, 5.64, 13.57], [0.0, 4.9, 14.42], [0.0, 1.28, 14.42], [-4.02, 6.71, 14.42], [-0.87, 3.09, 14.42], [-1.65, 0.54, 15.28], [-3.23, 4.16, 15.28], [-0.79, 5.32, 16.22], [-4.1, 1.7, 16.22], [-2.44, 0.96, 17.08], [-2.44, 4.58, 17.08], [-1.58, 2.77, 17.08], [-3.31, 6.39, 17.08], [-4.1, 3.84, 17.93], [-0.79, 0.22, 17.93], [-3.23, 1.38, 18.87], [-1.65, 5.0, 18.87], [0.0, 4.26, 19.73], [0.0, 0.64, 19.73], [-4.02, 6.07, 19.73], [-0.87, 2.45, 19.73], [-1.65, 7.14, 20.58], [-3.23, 3.52, 20.58], [-0.8, 4.69, 21.52], [-4.08, 1.05, 21.5], [-2.42, 0.36, 22.42], [-2.46, 3.96, 22.36], [-1.56, 2.17, 22.4], [-3.31, 5.79, 22.4], [-4.09, 3.18, 23.26], [-0.85, 7.02, 23.5], [-3.26, 0.83, 24.14], [-1.66, 4.44, 24.1], [-4.93, 3.6, 25.04], [-4.93, 7.21, 25.39], [-3.99, 5.41, 25.11], [-0.8, 1.87, 25.12], [-3.49, 2.77, 26.2], [-1.34, 4.26, 26.47], [-8.95, 5.05, 7.44], [-6.32, 6.46, 8.14], [-4.9, 5.59, 9.05], [-4.93, 1.95, 9.09], [-8.92, 0.14, 9.04], [-5.8, 3.79, 9.0], [-6.65, 1.36, 9.87], [-8.16, 4.79, 9.99], [-5.76, 6.08, 10.84], [-8.97, 2.41, 10.85], [-7.35, 1.65, 11.74], [-7.34, 5.27, 11.76], [-6.47, 3.46, 11.75], [-8.22, 7.08, 11.75], [-8.98, 4.49, 12.63], [-5.69, 0.9, 12.62], [-8.12, 2.02, 13.57], [-6.54, 5.64, 13.57], [-4.89, 4.9, 14.42], [-4.89, 1.28, 14.42], [-8.91, 6.71, 14.42], [-5.75, 3.09, 14.42], [-6.54, 0.54, 15.28], [-8.12, 4.16, 15.28], [-5.68, 5.32, 16.22], [-8.99, 1.7, 16.22], [-7.33, 0.96, 17.08], [-7.33, 4.58, 17.08], [-6.47, 2.77, 17.08], [-8.2, 6.39, 17.08], [-8.99, 3.84, 17.93], [-5.68, 0.22, 17.93], [-8.12, 1.38, 18.87], [-6.54, 5.0, 18.87], [-4.89, 4.26, 19.73], [-4.89, 0.64, 19.73], [-8.91, 6.07, 19.73], [-5.75, 2.45, 19.73], [-6.54, 7.14, 20.58], [-8.12, 3.52, 20.58], [-5.69, 4.69, 21.51], [-8.96, 1.02, 21.53], [-7.31, 0.27, 22.42], [-7.31, 3.91, 22.38], [-6.45, 2.1, 22.43], [-8.19, 5.71, 22.37], [-8.87, 3.1, 23.36], [-5.69, 6.83, 23.39], [-8.09, 0.59, 24.22], [-6.51, 4.4, 24.14], [-0.07, 3.7, 24.99], [-9.74, 0.05, 25.54], [-9.02, 5.49, 24.97], [-5.85, 1.79, 25.16], [-8.26, 3.07, 26.12], [-5.89, 4.15, 26.72], [-1.12, 3.51, 47.24], [-1.95, 1.19, 47.24], [-1.14, 7.16, 45.31], [-8.46, 7.19, 45.31], [-1.14, 3.54, 43.33], [-1.94, 1.16, 43.33], [-1.14, 7.16, 41.35], [-1.93, 4.78, 41.35], [-1.14, 3.54, 39.37], [-1.93, 1.16, 39.37], [-1.14, 7.16, 37.39], [-8.45, 7.19, 37.39], [-1.14, 3.54, 35.41], [-1.93, 1.16, 35.41], [-1.14, 7.16, 33.43], [-1.93, 4.78, 33.43], [-1.15, 3.5, 31.49], [-1.99, 1.14, 31.49], [-1.13, 7.05, 29.65], [-8.5, 0.05, 29.65], [-1.08, 3.12, 27.98], [-1.45, 0.58, 27.37], [-1.65, 4.19, 48.52], [-1.42, 0.51, 48.52], [-7.64, 5.93, 47.24], [-8.46, 3.6, 47.24], [-7.65, 2.33, 45.31], [-5.2, 2.37, 45.31], [-7.66, 5.96, 43.33], [-8.45, 3.57, 43.33], [-7.65, 2.33, 41.35], [-8.45, 7.19, 41.35], [-7.65, 5.95, 39.37], [-8.45, 3.57, 39.37], [-7.65, 2.33, 37.39], [-5.19, 2.36, 37.39], [-7.65, 5.95, 35.41], [-8.45, 3.57, 35.41], [-7.65, 2.33, 33.43], [-8.45, 7.19, 33.43], [-7.61, 5.96, 31.48], [-8.42, 3.58, 31.44], [-7.48, 2.36, 29.48], [-5.01, 2.33, 29.24], [-8.34, 6.46, 27.39], [-8.54, 3.88, 27.86], [-8.17, 6.6, 48.52], [-7.94, 2.93, 48.52], [-4.38, 1.1, 47.24], [-5.2, 6.02, 47.24], [-4.39, 4.75, 45.31], [-1.94, 4.78, 45.31], [-4.4, 1.13, 43.33], [-5.19, 5.98, 43.33], [-4.4, 4.75, 41.35], [-5.19, 2.36, 41.35], [-4.4, 1.13, 39.37], [-5.19, 5.98, 39.37], [-4.4, 4.75, 37.39], [-1.93, 4.78, 37.39], [-4.4, 1.13, 35.41], [-5.19, 5.98, 35.41], [-4.4, 4.75, 33.43], [-5.19, 2.36, 33.43], [-4.42, 1.16, 31.39], [-5.17, 5.98, 31.41], [-4.56, 4.88, 29.26], [-2.08, 4.72, 29.57], [-3.84, 1.08, 27.15], [-5.92, 6.11, 27.17], [-4.91, 1.77, 48.52], [-4.68, 5.34, 48.52]], "largest_force_eV_per_A": 0.068}, "notes_on_the_results": {"warnings": ["The slab of IrF₃ carries a field, by which its levels are put 0.17 eV higher at the interface than in its middle. The values are less sure for that.", "Alone, the slab of IrF₃ has states deep in its gap, as a face that isn't fully reconstructed does. Its bare levels, the dipole and the work may therefore be far from a real surface's, and so may the line-up where the crystals hardly bond.", "Alone, the slab of Ge has states deep in its gap, as a face that isn't fully reconstructed does. Its bare levels, the dipole and the work may therefore be far from a real surface's, and so may the line-up where the crystals hardly bond.", "The joined cell has next to no gap in r²SCAN, so the offsets depend on how the states there are filled."]}, "run_times": ["structure search with the learned potential PET-MAD and D3 (184 atoms): 752 s on 16 vCPUs (AMD EPYC).", "r²SCAN+rVV10 potentials and edges of a bulk crystal in our DFT code, 2 runs (2 to 8 atoms): 3 to 5 s each on 16 vCPUs (AMD EPYC).", "HSE06 band edges of a bulk crystal in our DFT code, 2 runs (2 to 8 atoms): 4 to 9 s each on 16 vCPUs (AMD EPYC).", "r²SCAN+rVV10 relaxation of a slab in our DFT code, 7 runs (72 to 184 atoms): 58 to 842 s each on 16 vCPUs (AMD EPYC, Intel Xeon).", "r²SCAN+rVV10 single point of a slab in our DFT code, 7 runs (72 to 184 atoms): 48 to 415 s each on 16 vCPUs (Intel Xeon)."]}